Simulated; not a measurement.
{"title": "Br dissolved in W, between its sites and at its vacancies", "series": ["Br in elemental metals, at vacancies", "Br in elemental metals, between the sites", "Light impurities in W, at vacancies", "Light impurities in W, between the sites"], "method": "Plane-wave PAW DFT in VASP 6.6.1, in a neutral periodic cell of the ideal crystal, of fixed size, with no spin–orbit coupling. The supercells have no spin, though PBEsol tested the guest's main structures for a moment. The learned potentials PET-OMat-S 1.0 and PET-MAD-S 1.6 proposed structures and shaped the optimiser's steps, and give none of the values. r²SCAN relaxed them with quicker settings: a coarse 2×2×2 k-mesh, a smearing of 0.2 eV, a cutoff of 400 eV, and softer PAW datasets, some with fewer semicore shells. Those also gave the guest's force constants, by central differences with the host held still. Its final energies are single points at 500 eV, with the recommended or harder datasets, on a 5×5×5 mesh in the coarse mesh's density (Harris's energy), extrapolated from a smearing of 0.1 eV to none. For those each structure was given any symmetry that it had within 0.1 Å, and stretched to those datasets' lattice, which was relaxed at 800 eV. r²SCAN+rVV10, PBEsol and RPBE gave single points at those structures on the coarse mesh, stretched to each one's own lattice (for r²SCAN+rVV10 only to first order, by the pressure), and take r²SCAN's correction for the mesh and its force constants. Each relaxed its own gases and elements.", "search": "Each potential relaxed the guest from starts all over the crystal and within 2.8 Å of each vacancy, and shook the lowest forms. r²SCAN screened the unlike low ones by single points, and relaxed the likeliest. A lower form can be missed, and the guest meets no other defect or guest. Twenty random cases were searched again, harder and from another seed but with the same potentials. They gave no lower interstitial, and one trap that was 0.04 eV lower. ", "definitions": "A solution energy is that of putting one guest atom in the crystal, in the lowest form found, and is positive where that costs energy. It's static unless it has the zero-point energies, of the guest and the gas alone. At a vacancy the guest may take the empty site or lie beside it, and the removed atom joins the host. A binding energy is that gained when an interstitial guest meets a vacancy that is already there. A solubility is the guests per host atom in equilibrium with 1 bar of each named gas, for an ideal gas and guests that don't meet. Above about −2 it only says how far the guest's activity must fall for the solution to be dilute, and any compound that the guest forms with the host would cap it. Values at a temperature count the guest's own harmonic vibrations and its equivalent places, but not the host's vibrations, expansion, melting or changes of phase, which can be worth a decade or two. A relaxation volume is the defect's swelling of the crystal at a fixed shape: the rise in the cell's pressure times its volume, over the bulk modulus for an even scaling of the perfect crystal. A free crystal's can differ much where the crystal is anisotropic or its atoms shift under pressure, and a small one even in sign. The strain energy is roughly what the even swelling would release, and hasn't been taken off.", "known_errors": "We found no sound measurement for this sort of guest and host, so these values are unchecked. In tests, a still finer mesh moved solution and binding energies by up to 0.07 eV (6%) in eight cases, harder datasets at 600 eV by up to 0.04 eV (1%) in six, and a self-consistent density moved five solution energies by up to 0.03 eV (1%). Seventeen metals' vacancies were within 3% of a second program's. The fine mesh's own correction can be 0.6 eV (20 to 60%), so the other methods, which borrow it, aren't wholly independent. The cell's size wasn't tested. Relaxation volumes come from the coarse mesh, and were up to 12% off for five interstitials, and probably about 20% for copper's vacancy, though one doubtful test gave 50%.", "doubts": ["Some of these results are doubtful; see the notes after them."], "host": {"name": "W", "structure": "body-centred cubic", "space_group": "Im-3m (229)", "r²SCAN lattice constants, Å": [3.173, 3.173, 3.173], "r²SCAN bulk modulus, under a uniform stretch with no relaxation, GPa": 321, "supercell": "108 sites, about 13 Å or more from their images"}, "forms": {"as an interstitial": {"solution energy, eV": {"from Br₂ gas": {"static": {"r²SCAN": 11.46, "r²SCAN+rVV10": 11.4, "PBEsol": 10.66, "RPBE": 11.14}, "with zero-point energies": {"r²SCAN": 11.51, "r²SCAN+rVV10": 11.44, "PBEsol": 10.71, "RPBE": 11.18}}, "from HBr, leaving H₂": {"static": {"r²SCAN": 12.0, "r²SCAN+rVV10": 11.93, "PBEsol": 11.19, "RPBE": 11.61}, "with zero-point energies": {"r²SCAN": 12.03, "r²SCAN+rVV10": 11.96, "PBEsol": 11.22, "RPBE": 11.65}}}, "agreement": "r²SCAN, r²SCAN+rVV10, PBEsol and RPBE put the static solution energy from Br₂ gas from 10.66 to 11.46 eV, a spread of 7% of r²SCAN's value.", "log₁₀ of the solubility in this form": {"under Br₂": {"100 °C": {"r²SCAN": -159.5, "r²SCAN+rVV10": -158.7, "PBEsol": -148.7, "RPBE": -155.2}, "400 °C": {"r²SCAN": -90.3, "r²SCAN+rVV10": -89.8, "PBEsol": -84.3, "RPBE": -87.9}, "800 °C": {"r²SCAN": -58.1, "r²SCAN+rVV10": -57.8, "PBEsol": -54.4, "RPBE": -56.6}}, "under HBr and H₂": {"100 °C": {"r²SCAN": -167.2, "r²SCAN+rVV10": -166.2, "PBEsol": -156.2, "RPBE": -162.0}, "400 °C": {"r²SCAN": -94.8, "r²SCAN+rVV10": -94.2, "PBEsol": -88.7, "RPBE": -91.9}, "800 °C": {"r²SCAN": -61.1, "r²SCAN+rVV10": -60.8, "PBEsol": -57.3, "RPBE": -59.3}}}, "r²SCAN's lowest form": {"form": "The guest lies 1.48 Å from the nearest site, which is one of W. Site with no atom of its own within 0.7 Å: W (1.5 Å from the guest). An atom of W (2.2 Å from the guest) lies off the sites, or shares one.", "guest's nearest atoms' distances, Å": {"W": [2.23, 2.24, 2.24, 2.5, 2.5]}, "guest's Bader charge, e": -0.82, "guest's Bader volume, Å³": 14.4, "quanta of the guest's vibrations, meV": [20, 46, 46], "relaxation volume, Å³": 25.0, "strain energy of the fixed cell, eV": 0.36, "atoms around the guest (x y z from it, Å)": "W 0.00 1.57 -1.57; W -2.02 -0.68 0.68; W 2.02 -0.68 0.68; W 0.00 -2.27 -1.05; W 0.00 1.05 2.27; W 0.00 -2.16 2.16; W 1.60 -0.53 -2.64; W 1.60 2.64 0.53; W -1.60 2.64 0.53; W -1.60 -0.53 -2.64"}}, "at a vacancy": {"lone vacancy's formation energy, eV": {"r²SCAN": 3.56, "r²SCAN+rVV10": 3.71, "PBEsol": 3.41, "RPBE": 3.23}, "solution energy, with the making of the vacancy, eV": {"from Br₂ gas": {"static": {"r²SCAN": 4.97, "r²SCAN+rVV10": 4.76, "PBEsol": 4.01, "RPBE": 4.85}, "with zero-point energies": {"r²SCAN": 4.97, "r²SCAN+rVV10": 4.77, "PBEsol": 4.01, "RPBE": 4.86}}, "from HBr, leaving H₂": {"static": {"r²SCAN": 5.51, "r²SCAN+rVV10": 5.3, "PBEsol": 4.54, "RPBE": 5.33}, "with zero-point energies": {"r²SCAN": 5.49, "r²SCAN+rVV10": 5.28, "PBEsol": 4.52, "RPBE": 5.32}}}, "binding energy, eV": {"static": {"r²SCAN": 10.06, "r²SCAN+rVV10": 10.34, "PBEsol": 10.06, "RPBE": 9.51}, "with zero-point energies": {"r²SCAN": 10.1, "r²SCAN+rVV10": 10.39, "PBEsol": 10.11, "RPBE": 9.55}}, "agreement": "r²SCAN, r²SCAN+rVV10, PBEsol and RPBE put the static binding energy from 9.51 to 10.34 eV, a spread of 8% of r²SCAN's value.", "log₁₀ of the vacancies per host atom that would trap half of the guests": {"100 °C": {"r²SCAN": -136.6, "r²SCAN+rVV10": -140.4, "PBEsol": -136.6, "RPBE": -129.2}, "400 °C": {"r²SCAN": -76.0, "r²SCAN+rVV10": -78.1, "PBEsol": -76.0, "RPBE": -71.9}, "800 °C": {"r²SCAN": -47.9, "r²SCAN+rVV10": -49.2, "PBEsol": -47.9, "RPBE": -45.3}}, "log₁₀ of the solubility in this form, with vacancies in equilibrium": {"under Br₂": {"100 °C": {"r²SCAN": -71.1, "r²SCAN+rVV10": -68.3, "PBEsol": -58.2, "RPBE": -69.6}, "400 °C": {"r²SCAN": -41.0, "r²SCAN+rVV10": -39.5, "PBEsol": -33.9, "RPBE": -40.2}, "800 °C": {"r²SCAN": -27.0, "r²SCAN+rVV10": -26.1, "PBEsol": -22.5, "RPBE": -26.5}}, "under HBr and H₂": {"100 °C": {"r²SCAN": -78.8, "r²SCAN+rVV10": -75.9, "PBEsol": -65.7, "RPBE": -76.4}, "400 °C": {"r²SCAN": -45.5, "r²SCAN+rVV10": -43.9, "PBEsol": -38.2, "RPBE": -44.2}, "800 °C": {"r²SCAN": -30.0, "r²SCAN+rVV10": -29.0, "PBEsol": -25.4, "RPBE": -29.1}}}, "in r²SCAN": {"form": "The guest is on a site of W, 0.0 Å from its centre.", "guest's nearest atoms' distances, Å": {"W": [2.77, 2.77, 2.77, 2.77, 2.77, 2.77, 2.77, 2.77, 3.21, 3.21, 3.21, 3.21, 3.21, 3.21]}, "guest's Bader charge, e": -0.64, "guest's Bader volume, Å³": 16.7, "quanta of the guest's vibrations, meV": [9, 9, 9], "relaxation volume, Å³": 1.3, "strain energy of the fixed cell, eV": 0.0, "atoms around the guest (x y z from it, Å)": "W -1.60 -1.60 -1.60; W 1.60 -1.60 1.60; W -1.60 1.60 1.60; W -1.60 -1.60 1.60; W 1.60 1.60 -1.60; W 1.60 -1.60 -1.60; W -1.60 1.60 -1.60; W 1.60 1.60 1.60; W 0.00 -3.21 0.00; W -3.21 0.00 0.00; W 0.00 0.00 3.21; W 3.21 0.00 0.00; W 0.00 0.00 -3.21; W 0.00 3.21 0.00"}}}, "notes_on_the_results": {"doubts": ["The fixed cell holds 0.36 eV of strain with the lowest interstitial, and in a larger one its energy would probably be lower by half of that or more."]}, "run_times": ["a perfect crystal, relaxed in r²SCAN in VASP, 3 runs (1 atoms): 56 to 120 s each on 32 vCPUs (AMD EPYC).", "a perfect crystal, relaxed in PBEsol in VASP, 2 runs (1 atoms): 42 to 55 s each on 32 vCPUs (AMD EPYC).", "a perfect crystal, relaxed in RPBE in VASP, 2 runs (1 atoms): 82 to 168 s each on 32 vCPUs (AMD EPYC, Intel Xeon).", "a perfect crystal, relaxed in r²SCAN+rVV10 in VASP, 2 runs (1 atoms): 68 to 73 s each on 32 vCPUs (AMD EPYC).", "a reference gas, relaxed in r²SCAN in VASP, with its vibrations, 3 runs (2 atoms): 171 to 225 s each on 16 vCPUs (AMD EPYC).", "a reference gas, relaxed in PBEsol in VASP, with its vibrations, 3 runs (2 atoms): 78 to 195 s each on 16 vCPUs (AMD EPYC).", "a reference gas, relaxed in RPBE in VASP, with its vibrations, 3 runs (2 atoms): 80 to 177 s each on 16 vCPUs (AMD EPYC).", "a reference gas, relaxed in r²SCAN+rVV10 in VASP, with its vibrations, 3 runs (2 atoms): 389 to 766 s each on 16 vCPUs (AMD EPYC).", "single points in r²SCAN and r²SCAN+rVV10 in VASP, with Bader charges by critic2, and r²SCAN's levels on the fine mesh, 4 runs (107 to 109 atoms): 2,873 to 7,065 s each on 32 vCPUs (AMD EPYC, Intel Xeon).", "a PBEsol single point in VASP, on the coarse mesh, 4 runs (107 to 109 atoms): 951 to 1,577 s each on 16 vCPUs (AMD EPYC, Intel Xeon).", "a RPBE single point in VASP, on the coarse mesh, 4 runs (107 to 109 atoms): 1,051 to 1,847 s each on 16 vCPUs (AMD EPYC, Intel Xeon).", "a search for forms and paths with the learned potential PET-OMat-S 1.0, which only proposes structures (109 atoms): 316 s on 8 vCPUs (AMD EPYC).", "a search for forms and paths with the learned potential PET-MAD-S 1.6, which only proposes structures (109 atoms): 1,109 s on 8 vCPUs (AMD EPYC).", "the choice of the next runs, with any further paths from the learned potential PET-OMat-S 1.0, 7 runs: 2 to 3 s each on 4 vCPUs (AMD EPYC, Intel Xeon).", "a r²SCAN single point in VASP, to screen a proposed structure, 8 runs (107 to 109 atoms): 1,014 to 2,314 s each on 16 vCPUs (AMD EPYC, Intel Xeon).", "a r²SCAN relaxation in VASP, with the guest's force constants, 4 runs (108 to 109 atoms): 2,894 to 12,127 s each on 32 vCPUs (AMD EPYC, Intel Xeon).", "a r²SCAN search for a saddle in VASP, with the guest's force constants and a descent to its ends, 2 runs (109 atoms): 7,918 to 22,257 s each on 32 vCPUs (AMD EPYC).", "PBEsol single points in VASP, with and without spin, 2 runs (108 to 109 atoms): 2,581 to 3,819 s each on 16 vCPUs (AMD EPYC).", "a search for single sites' forms with the learned potential PET-MAD-S 1.6, which only proposes structures (107 atoms): 116 s on 4 vCPUs (AMD EPYC).", "a search for single sites' forms with the learned potential PET-OMat-S 1.0, which only proposes structures (107 atoms): 89 s on 4 vCPUs (AMD EPYC).", "a r²SCAN relaxation in VASP (107 atoms): 1,714 s on 32 vCPUs (AMD EPYC).", "a search for the guest's forms at a vacancy with the learned potential PET-OMat-S 1.0, which only proposes structures (108 atoms): 129 s on 8 vCPUs (AMD EPYC).", "a search for the guest's forms at a vacancy with the learned potential PET-MAD-S 1.6, which only proposes structures (108 atoms): 282 s on 8 vCPUs (AMD EPYC)."]}